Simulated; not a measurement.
{"material": "Fm-3m TaC(100) on F-43m AlP(110)", "family": "metals on semiconductors and insulators", "design": {"substrate": "AlP", "film": "TaC", "fit": 1}, "method": "One abrupt interface between two stoichiometric slabs in vacuum, at 0 K, with the film strained to the substrate. Indices are on the axes of each space group's standard setting. Each crystal was relaxed beforehand in r²SCAN+rVV10 in VASP. The learned potential PET-MAD ranked its faces and endings, and with D3 chose the arrangement, and but for magnetic metals and some other magnets set the film's thinning and inner displacements and each slab's far face, which DFT holds as they are. r²SCAN+rVV10 in our DFT code (PAW, 480 eV, dipole correction) relaxed up to 6 Å on each side of the interface, and the same atoms of each slab alone, for up to three pairs of endings. The values are those of the pair with the highest work of separation less the cost of its two cuts, which is the potential's less what the bare slabs gain in DFT. Band edges are those of the unstrained bulk crystals in HSE06, plus any spin–orbit shift from r²SCAN in VASP, lined up by the atoms' potentials in each slab's middle, and followed to the interface along any field there.", "check_against_measurements": {"summary": "The barriers were compared with published measurements on 249 pairs, whatever face was measured and with a pair's two barriers related by its measured gap, and were 0.45 eV off for electrons and 0.53 for holes (root mean square), with the largest misses on wide gaps. Their differences between two substrates under one metal beat predicting none, though for electrons only narrowly without the gaps of over 5 eV, but those between two metals on one substrate didn't: they were 0.44 eV off against 0.38, though 70% of those measured at 0.2 eV or more had the right sign. The works were compared with those of 62 pairs, mostly from liquid drops on ceramics or glass and then raised by 28% (the median by which the solid metals' calculated surface energies exceed their liquids' measured surface tensions), and were 0.76 J/m² too high on average, most of all on nitrides, SiC and diamond, and their differences were worse than predicting none (1.04 against 0.54 J/m²). The dipole is unchecked. Where two metals' barriers were calculated to differ by 0.65 eV or more, the measured difference was typically a third of that, so a ranking of metals is the calculation's, and may not hold in real contacts. The 25 electron barriers that were calculated at 0.6 eV or less, with 1.5 eV or more for holes, were 0.5 eV too low on average. About a fifth of the library was added after this comparison: most of its magnets, ordered alloys and semimetals, every crystal of over 24 atoms, and those with Pr, Nd or a noble gas. Eleven electron barriers with those metals, seven of them Cr's, were then 0.77 eV off, or 0.43 without Cr on BN, which was 2.2 eV too low. Three more were stopped unfinished.", "properties": {"electron barrier": {"bar": "missed, with an error in a change of substrate of 0.63 eV, against a bar of 0.40 and 1.31 for predicting no change", "least_change_taken_as_resolved": "0.65 eV"}, "hole barrier": {"bar": "missed, with an error in a change of substrate of 0.80 eV, against a bar of 0.40 and 1.71 for predicting no change", "least_change_taken_as_resolved": "0.8 eV"}}, "failed": {"a barrier's change between two metals on one substrate": "an error of 0.44 eV, against a bar of 0.40 and 0.38 for predicting no change", "work of separation": "an error in a change of 1.04 J/m², against a bar of 0.45 and 0.54 for predicting no change"}}, "warnings": ["Nothing tests how far the two crystals would react in time, or whether this interface could be grown. Other faces, endings or oxygen contents can give very different values."], "caution": "Some of these results are doubtful; see the notes after them.", "substrate": {"formula": "AlP", "space_group": "F-43m", "lattice_lengths_A": [5.464, 5.464, 5.464], "face": "(110)", "cells_in_the_ending": 1, "outer_planes_before_relaxing": "AlP, AlP at 1.9 Å", "on_the_relaxed_bare_face": "each element's outermost atom lies at a depth of 0.0 Å for P and 0.6 Å for Al", "hse06_gap_eV": 2.27, "r2scan_rvv10_gap_without_spin_orbit_coupling_eV": 1.86, "spin_orbit_coupling_included": false, "bare_ionisation_energy_eV": 6.29, "bare_electron_affinity_eV": 4.02}, "film": {"formula": "TaC", "space_group": "Fm-3m", "lattice_lengths_A": [4.455, 4.455, 4.455], "face": "(100)", "cells_in_the_ending": 1, "outer_planes_before_relaxing": "TaC, TaC at 2.2 Å", "on_the_relaxed_bare_face": "each element's outermost atom lies at a depth of 0.0 Å for C and 0.2 Å for Ta", "note": "The lattice lengths are the unstrained crystal's, and the bare levels the strained film's.", "bare_work_function_eV": 3.61}, "fit": "13 cells of TaC(100) on 6 of AlP(110), with [05-1] along [001], in 126.6 Å² and 276 atoms; the film is strained by +2.0% and −3.8% in the plane and +0.4% along its normal", "values": {"electron_barrier_eV": 0.9, "hole_barrier_eV": 1.36, "work_of_separation_J_per_m2": 1.02, "shortest_distance_across_A": 2.3, "interface_dipole_eV": -1.32}, "standard_errors": {}, "definitions": {"electron_barrier_eV": "The substrate's conduction edge less the Fermi level.", "hole_barrier_eV": "The Fermi level less the substrate's valence edge.", "work_of_separation_J_per_m2": "The energy to part the interface into two relaxed slabs, with the film still strained.", "shortest_distance_across_A": "The shortest distance between an atom of the substrate and one of the film.", "interface_dipole_eV": "How far joining raises the film's levels against the substrate's, from where a common vacuum level puts them."}, "search": ["the learned potential PET-MAD, with D3's dispersion, relaxed 32 placings, and has a work of separation of 1.01 J/m² for this one", "AlP ends, before relaxing and in one cell of its face, in AlP, AlP at 1.9 Å", "TaC ends, before relaxing and in one cell of its face, in TaC, TaC at 2.2 Å"], "other_endings": [], "bonding": "shortest distance across 2.30 Å (C–Al, the film's atom first); contacts within 1.17 times their covalent radii and 0.7 Å of both atoms' shortest: C–Al 0.8 per nm² at 2.30 Å, Ta–P 6.3 per nm² at 2.59–3.08 Å, Ta–Al 3.9 per nm² at 2.83–3.01 Å", "structure": {"cell_A": [[0.0, 10.927, 0.0], [-11.59, 0.0, 0.0], [0.0, 0.0, 44.8]], "symbols": "Al P Al P Al P Al P Al P Al P Al P Al P Al P Al P Al P Al P Al P Al P Al P Al P Al P Al P Al P Al P Al P Al P Al P Al P Al P Al P Al P Al P Al P Al P Al P Al P Al P Al P Al P Al P Al P Al P Al P Al P Al P Al P Al P Al P Al P Al P Al P Al P Al P Al P Al P Al P Al P Al P Al P Al P Al P Al P Al P Al P Ta C Ta C Ta C Ta C Ta C Ta C Ta C Ta C Ta C Ta C Ta C Ta C Ta C Ta C Ta C Ta C Ta C Ta C Ta C Ta C Ta C Ta C Ta C Ta C Ta C Ta C Ta C Ta C Ta C Ta C Ta C Ta C Ta C Ta C Ta C Ta C Ta C Ta C Ta C Ta C Ta C Ta C Ta C Ta C Ta C Ta C Ta C Ta C Ta C Ta C Ta C Ta C Ta C Ta C Ta C Ta C Ta C Ta C Ta C Ta C Ta C Ta C Ta C Ta C Ta C Ta C Ta C Ta C Ta C Ta C Ta C Ta C Ta C Ta C Ta C Ta C Ta C Ta C", "substrate_atoms": 120, "positions_from_the_learned_potential_A": [[-5.8, 2.33, 7.44], [-7.73, 1.22, 6.84], [-7.73, 0.0, 8.86], [-5.8, 4.1, 8.95], [-5.79, 2.72, 10.89], [-7.73, 1.34, 10.85], [-7.73, 0.0, 12.8], [-5.8, 4.1, 12.8], [-5.8, 2.73, 14.73], [-7.73, 1.37, 14.73], [-7.73, 0.0, 16.66], [-5.8, 4.1, 16.66], [-5.8, 2.73, 18.59], [-7.73, 1.37, 18.59], [-7.74, 0.02, 20.54], [-5.81, 4.07, 20.51], [-5.82, 2.64, 22.37], [-7.75, 1.34, 22.52], [-7.79, 10.76, 24.38], [-5.81, 4.02, 24.19], [-5.8, 7.79, 7.44], [-7.73, 6.69, 6.84], [-7.73, 5.47, 8.86], [-5.8, 9.56, 8.95], [-5.79, 8.18, 10.89], [-7.73, 6.81, 10.85], [-7.73, 5.46, 12.8], [-5.8, 9.56, 12.8], [-5.8, 8.2, 14.73], [-7.73, 6.83, 14.73], [-7.73, 5.46, 16.66], [-5.8, 9.56, 16.66], [-5.8, 8.2, 18.59], [-7.73, 6.83, 18.59], [-7.72, 5.47, 20.53], [-5.79, 9.61, 20.5], [-5.76, 8.24, 22.39], [-7.7, 6.9, 22.46], [-7.49, 5.54, 24.37], [-5.9, 9.46, 24.39], [-1.94, 2.33, 7.44], [-3.87, 1.22, 6.84], [-3.86, 0.0, 8.86], [-1.93, 4.1, 8.95], [-1.93, 2.72, 10.89], [-3.86, 1.34, 10.85], [-3.86, 0.0, 12.8], [-1.93, 4.1, 12.8], [-1.93, 2.73, 14.73], [-3.86, 1.37, 14.73], [-3.86, 0.0, 16.66], [-1.93, 4.1, 16.66], [-1.93, 2.73, 18.59], [-3.86, 1.37, 18.59], [-3.84, 0.01, 20.53], [-1.95, 4.1, 20.51], [-1.94, 2.74, 22.44], [-3.86, 1.36, 22.51], [-3.75, 10.87, 24.41], [-1.91, 4.27, 24.2], [-1.94, 7.79, 7.44], [-3.87, 6.69, 6.84], [-3.86, 5.47, 8.86], [-1.93, 9.56, 8.95], [-1.93, 8.18, 10.89], [-3.86, 6.81, 10.85], [-3.86, 5.46, 12.8], [-1.93, 9.56, 12.8], [-1.93, 8.2, 14.73], [-3.86, 6.83, 14.73], [-3.86, 5.46, 16.66], [-1.93, 9.56, 16.66], [-1.93, 8.2, 18.59], [-3.86, 6.83, 18.59], [-3.89, 5.44, 20.49], [-1.91, 9.58, 20.49], [-1.96, 8.1, 22.31], [-3.91, 6.83, 22.39], [-3.93, 5.4, 24.29], [-2.04, 9.37, 24.19], [-9.66, 2.33, 7.44], [-0.0, 1.22, 6.84], [-0.0, 0.0, 8.86], [-9.66, 4.1, 8.95], [-9.66, 2.72, 10.89], [-11.59, 1.34, 10.85], [0.0, 0.0, 12.8], [-9.66, 4.1, 12.8], [-9.66, 2.73, 14.73], [0.0, 1.37, 14.73], [0.0, 0.0, 16.66], [-9.66, 4.1, 16.66], [-9.66, 2.73, 18.59], [0.0, 1.37, 18.59], [-11.58, 0.03, 20.53], [-9.65, 4.1, 20.52], [-9.62, 2.75, 22.45], [-0.0, 1.44, 22.47], [-0.15, 10.8, 24.23], [-9.61, 4.13, 24.36], [-9.66, 7.79, 7.44], [-0.0, 6.69, 6.84], [-0.0, 5.47, 8.86], [-9.66, 9.56, 8.95], [-9.66, 8.18, 10.89], [-11.59, 6.81, 10.85], [0.0, 5.46, 12.8], [-9.66, 9.56, 12.8], [-9.66, 8.2, 14.73], [0.0, 6.83, 14.73], [0.0, 5.46, 16.66], [-9.66, 9.56, 16.66], [-9.66, 8.2, 18.59], [0.0, 6.83, 18.59], [-11.59, 5.45, 20.53], [-9.66, 9.58, 20.5], [-9.67, 8.17, 22.37], [-11.58, 6.84, 22.45], [-11.49, 5.45, 24.37], [-9.78, 9.59, 24.18], [-10.19, 1.1, 37.73], [-9.74, 9.92, 37.96], [-7.96, 1.52, 35.59], [-10.19, 1.1, 35.67], [-10.19, 1.1, 33.41], [-10.64, 3.2, 33.41], [-7.94, 1.52, 31.16], [-10.18, 1.1, 31.2], [-10.23, 1.09, 28.98], [-7.98, 1.51, 28.96], [-7.98, 1.54, 26.91], [-10.19, 1.11, 26.6], [-11.08, 5.3, 37.73], [-10.63, 3.2, 37.96], [-8.85, 5.72, 35.59], [-11.08, 5.3, 35.67], [-11.08, 5.3, 33.41], [-11.53, 7.4, 33.41], [-8.84, 5.73, 31.16], [-11.08, 5.3, 31.19], [-11.15, 5.28, 28.97], [-8.89, 5.72, 28.93], [-8.9, 5.72, 26.83], [-11.14, 5.34, 26.57], [-1.27, 2.78, 37.73], [-0.82, 0.68, 37.96], [-10.64, 3.2, 35.59], [-1.28, 2.78, 35.67], [-1.28, 2.78, 33.41], [-1.72, 4.88, 33.41], [-10.64, 3.2, 31.15], [-1.27, 2.78, 31.21], [-1.22, 2.81, 29.01], [-10.6, 3.21, 28.91], [-10.57, 3.2, 26.75], [-1.25, 2.76, 26.73], [-0.38, 9.5, 37.73], [-11.52, 7.4, 37.96], [-9.74, 9.92, 35.59], [-0.38, 9.5, 35.67], [-0.38, 9.5, 33.41], [-0.83, 0.68, 33.41], [-9.75, 9.92, 31.16], [-0.39, 9.5, 31.22], [-0.36, 9.52, 29.02], [-9.75, 9.93, 28.92], [-9.78, 9.9, 26.71], [-0.36, 9.51, 26.73], [-2.16, 6.98, 37.73], [-1.72, 4.88, 37.96], [-11.53, 7.4, 35.59], [-2.17, 6.98, 35.67], [-2.17, 6.98, 33.41], [-2.61, 9.08, 33.41], [-11.52, 7.41, 31.16], [-2.16, 6.98, 31.21], [-2.19, 6.97, 29.0], [-11.52, 7.4, 28.95], [-11.54, 7.42, 26.89], [-2.17, 6.97, 26.66], [-3.94, 4.46, 37.73], [-3.5, 2.36, 37.96], [-1.72, 4.88, 35.59], [-3.95, 4.46, 35.67], [-3.95, 4.46, 33.41], [-4.4, 6.56, 33.41], [-1.72, 4.88, 31.16], [-3.95, 4.46, 31.21], [-3.94, 4.47, 29.0], [-1.74, 4.88, 28.92], [-1.77, 4.85, 26.71], [-3.95, 4.45, 26.69], [-5.73, 1.94, 37.73], [-5.28, 10.76, 37.96], [-3.5, 2.36, 35.59], [-5.73, 1.94, 35.67], [-5.73, 1.94, 33.41], [-6.18, 4.04, 33.41], [-3.5, 2.36, 31.16], [-5.72, 1.94, 31.21], [-5.73, 1.95, 29.01], [-3.49, 2.35, 28.94], [-3.51, 2.36, 26.88], [-5.74, 1.91, 26.69], [-3.05, 0.26, 37.73], [-2.61, 9.08, 37.96], [-0.83, 0.68, 35.59], [-3.06, 0.26, 35.67], [-3.06, 0.26, 33.41], [-3.5, 2.36, 33.41], [-0.81, 0.68, 31.17], [-3.05, 0.26, 31.18], [-3.1, 0.22, 28.95], [-0.87, 0.68, 28.95], [-0.83, 0.72, 26.87], [-3.09, 0.28, 26.49], [-4.84, 8.66, 37.73], [-4.39, 6.56, 37.96], [-2.61, 9.08, 35.59], [-4.84, 8.66, 35.67], [-4.84, 8.66, 33.41], [-5.29, 10.76, 33.41], [-2.62, 9.08, 31.16], [-4.84, 8.66, 31.21], [-4.82, 8.67, 29.01], [-2.59, 9.08, 28.93], [-2.56, 9.06, 26.75], [-4.76, 8.64, 26.75], [-6.62, 6.14, 37.73], [-6.17, 4.04, 37.96], [-4.39, 6.56, 35.59], [-6.62, 6.14, 35.67], [-6.62, 6.14, 33.41], [-7.07, 8.24, 33.41], [-4.38, 6.56, 31.16], [-6.62, 6.14, 31.17], [-6.66, 6.13, 28.92], [-4.42, 6.55, 28.95], [-4.39, 6.58, 26.87], [-6.67, 6.15, 26.42], [-8.4, 3.62, 37.73], [-7.96, 1.52, 37.96], [-6.18, 4.04, 35.59], [-8.41, 3.62, 35.67], [-8.41, 3.62, 33.41], [-8.85, 5.72, 33.41], [-6.18, 4.04, 31.16], [-8.41, 3.62, 31.22], [-8.37, 3.64, 29.04], [-6.16, 4.05, 28.94], [-6.16, 4.0, 26.75], [-8.34, 3.61, 26.76], [-7.51, 10.34, 37.73], [-7.06, 8.24, 37.96], [-5.29, 10.76, 35.59], [-7.52, 10.34, 35.67], [-7.52, 10.34, 33.41], [-7.96, 1.52, 33.41], [-5.29, 10.76, 31.16], [-7.52, 10.34, 31.19], [-7.55, 10.32, 28.97], [-5.31, 10.76, 28.94], [-5.31, 10.75, 26.82], [-7.56, 10.38, 26.61], [-9.29, 7.82, 37.73], [-8.85, 5.72, 37.96], [-7.07, 8.24, 35.59], [-9.3, 7.82, 35.67], [-9.3, 7.82, 33.41], [-9.74, 9.92, 33.41], [-7.07, 8.24, 31.13], [-9.29, 7.82, 31.2], [-9.23, 7.85, 28.98], [-7.04, 8.25, 28.86], [-7.01, 8.26, 26.71], [-9.29, 7.8, 26.7]], "relaxed_positions_A": [[-5.8, 2.33, 7.44], [-7.73, 1.22, 6.84], [-7.73, 0.0, 8.86], [-5.8, 4.1, 8.95], [-5.79, 2.72, 10.89], [-7.73, 1.34, 10.85], [-7.73, 0.0, 12.8], [-5.8, 4.1, 12.8], [-5.8, 2.73, 14.73], [-7.73, 1.37, 14.73], [-7.73, 0.0, 16.66], [-5.8, 4.1, 16.66], [-5.8, 2.73, 18.59], [-7.73, 1.37, 18.59], [-7.75, 0.01, 20.54], [-5.81, 4.07, 20.52], [-5.81, 2.66, 22.43], [-7.74, 1.36, 22.5], [-7.79, 10.84, 24.39], [-5.75, 4.03, 24.28], [-5.8, 7.79, 7.44], [-7.73, 6.69, 6.84], [-7.73, 5.47, 8.86], [-5.8, 9.56, 8.95], [-5.79, 8.18, 10.89], [-7.73, 6.81, 10.85], [-7.73, 5.46, 12.8], [-5.8, 9.56, 12.8], [-5.8, 8.2, 14.73], [-7.73, 6.83, 14.73], [-7.73, 5.46, 16.66], [-5.8, 9.56, 16.66], [-5.8, 8.2, 18.59], [-7.73, 6.83, 18.59], [-7.72, 5.48, 20.56], [-5.8, 9.61, 20.5], [-5.79, 8.26, 22.42], [-7.72, 6.88, 22.51], [-7.51, 5.46, 24.38], [-5.9, 9.51, 24.43], [-1.94, 2.33, 7.44], [-3.87, 1.22, 6.84], [-3.86, 0.0, 8.86], [-1.93, 4.1, 8.95], [-1.93, 2.72, 10.89], [-3.86, 1.34, 10.85], [-3.86, 0.0, 12.8], [-1.93, 4.1, 12.8], [-1.93, 2.73, 14.73], [-3.86, 1.37, 14.73], [-3.86, 0.0, 16.66], [-1.93, 4.1, 16.66], [-1.93, 2.73, 18.59], [-3.86, 1.37, 18.59], [-3.84, 0.01, 20.56], [-1.95, 4.1, 20.53], [-1.96, 2.77, 22.5], [-3.86, 1.34, 22.56], [-3.75, 10.78, 24.42], [-1.97, 4.31, 24.27], [-1.94, 7.79, 7.44], [-3.87, 6.69, 6.84], [-3.86, 5.47, 8.86], [-1.93, 9.56, 8.95], [-1.93, 8.18, 10.89], [-3.86, 6.81, 10.85], [-3.86, 5.46, 12.8], [-1.93, 9.56, 12.8], [-1.93, 8.2, 14.73], [-3.86, 6.83, 14.73], [-3.86, 5.46, 16.66], [-1.93, 9.56, 16.66], [-1.93, 8.2, 18.59], [-3.86, 6.83, 18.59], [-3.89, 5.43, 20.49], [-1.91, 9.58, 20.51], [-1.97, 8.1, 22.34], [-3.93, 6.85, 22.34], [-3.95, 5.55, 24.29], [-2.0, 9.33, 24.28], [-9.66, 2.33, 7.44], [-0.0, 1.22, 6.84], [-0.0, 0.0, 8.86], [-9.66, 4.1, 8.95], [-9.66, 2.72, 10.89], [-11.59, 1.34, 10.85], [0.0, 0.0, 12.8], [-9.66, 4.1, 12.8], [-9.66, 2.73, 14.73], [0.0, 1.37, 14.73], [0.0, 0.0, 16.66], [-9.66, 4.1, 16.66], [-9.66, 2.73, 18.59], [0.0, 1.37, 18.59], [-11.58, 0.03, 20.54], [-9.65, 4.11, 20.52], [-9.63, 2.75, 22.46], [-0.03, 1.45, 22.46], [-0.17, 10.85, 24.25], [-9.62, 4.09, 24.42], [-9.66, 7.79, 7.44], [-0.0, 6.69, 6.84], [-0.0, 5.47, 8.86], [-9.66, 9.56, 8.95], [-9.66, 8.18, 10.89], [-11.59, 6.81, 10.85], [0.0, 5.46, 12.8], [-9.66, 9.56, 12.8], [-9.66, 8.2, 14.73], [0.0, 6.83, 14.73], [0.0, 5.46, 16.66], [-9.66, 9.56, 16.66], [-9.66, 8.2, 18.59], [0.0, 6.83, 18.59], [-11.59, 5.46, 20.55], [-9.67, 9.56, 20.52], [-9.67, 8.2, 22.45], [-11.58, 6.84, 22.49], [-11.51, 5.39, 24.38], [-9.78, 9.67, 24.25], [-10.17, 1.07, 37.85], [-9.72, 9.89, 38.08], [-7.94, 1.49, 35.71], [-10.17, 1.07, 35.78], [-10.17, 1.07, 33.53], [-10.62, 3.17, 33.53], [-7.93, 1.49, 31.27], [-10.17, 1.07, 31.32], [-10.2, 1.07, 29.07], [-7.95, 1.48, 29.04], [-7.96, 1.49, 26.95], [-10.16, 1.08, 26.78], [-11.06, 5.27, 37.85], [-10.61, 3.17, 38.08], [-8.83, 5.69, 35.71], [-11.06, 5.27, 35.78], [-11.06, 5.27, 33.53], [-11.51, 7.37, 33.53], [-8.85, 5.69, 31.25], [-11.06, 5.27, 31.31], [-11.1, 5.25, 29.07], [-8.84, 5.7, 29.04], [-8.85, 5.69, 26.94], [-11.09, 5.3, 26.69], [-1.25, 2.75, 37.85], [-0.8, 0.65, 38.08], [-10.62, 3.17, 35.71], [-1.26, 2.75, 35.78], [-1.26, 2.75, 33.53], [-1.7, 4.85, 33.53], [-10.61, 3.17, 31.26], [-1.26, 2.75, 31.32], [-1.23, 2.76, 29.09], [-10.61, 3.17, 29.03], [-10.58, 3.18, 26.86], [-1.24, 2.73, 26.84], [-0.36, 9.47, 37.85], [-11.5, 7.37, 38.08], [-9.73, 9.89, 35.71], [-0.36, 9.47, 35.78], [-0.36, 9.47, 33.53], [-0.81, 0.65, 33.53], [-9.72, 9.89, 31.28], [-0.37, 9.47, 31.32], [-0.35, 9.49, 29.1], [-9.73, 9.89, 29.05], [-9.77, 9.85, 26.83], [-0.34, 9.47, 26.85], [-2.14, 6.95, 37.85], [-1.7, 4.85, 38.08], [-11.51, 7.37, 35.71], [-2.15, 6.95, 35.78], [-2.15, 6.95, 33.53], [-2.59, 9.05, 33.53], [-11.5, 7.38, 31.27], [-2.15, 6.95, 31.32], [-2.18, 6.96, 29.08], [-11.52, 7.36, 29.04], [-11.54, 7.38, 26.96], [-2.15, 6.94, 26.8], [-3.93, 4.43, 37.85], [-3.48, 2.33, 38.08], [-1.7, 4.85, 35.71], [-3.93, 4.43, 35.78], [-3.93, 4.43, 33.53], [-4.38, 6.53, 33.53], [-1.69, 4.85, 31.27], [-3.93, 4.43, 31.32], [-3.93, 4.45, 29.09], [-1.71, 4.85, 29.05], [-1.73, 4.81, 26.85], [-3.92, 4.41, 26.86], [-5.71, 1.91, 37.85], [-5.26, 10.73, 38.08], [-3.48, 2.33, 35.71], [-5.71, 1.91, 35.78], [-5.71, 1.91, 33.53], [-6.16, 4.01, 33.53], [-3.5, 2.33, 31.25], [-5.72, 1.9, 31.33], [-5.72, 1.91, 29.09], [-3.48, 2.32, 29.03], [-3.49, 2.34, 26.96], [-5.72, 1.89, 26.79], [-3.03, 0.23, 37.85], [-2.59, 9.05, 38.08], [-0.81, 0.65, 35.71], [-3.04, 0.22, 35.78], [-3.04, 0.23, 33.53], [-3.49, 2.33, 33.53], [-0.81, 0.65, 31.27], [-3.04, 0.23, 31.3], [-3.04, 0.2, 29.06], [-0.81, 0.65, 29.04], [-0.8, 0.67, 26.93], [-3.07, 0.24, 26.58], [-4.82, 8.63, 37.85], [-4.37, 6.53, 38.08], [-2.59, 9.05, 35.71], [-4.82, 8.63, 35.78], [-4.82, 8.63, 33.53], [-5.27, 10.73, 33.53], [-2.58, 9.05, 31.26], [-4.82, 8.63, 31.31], [-4.83, 8.62, 29.08], [-2.59, 9.05, 29.05], [-2.57, 9.02, 26.87], [-4.77, 8.61, 26.87], [-6.6, 6.11, 37.85], [-6.15, 4.01, 38.08], [-4.38, 6.53, 35.71], [-6.61, 6.11, 35.78], [-6.61, 6.11, 33.53], [-7.05, 8.21, 33.53], [-4.38, 6.53, 31.27], [-6.6, 6.11, 31.3], [-6.61, 6.1, 29.04], [-4.38, 6.53, 29.04], [-4.36, 6.53, 26.91], [-6.65, 6.11, 26.58], [-8.38, 3.59, 37.85], [-7.94, 1.49, 38.08], [-6.16, 4.01, 35.71], [-8.39, 3.59, 35.78], [-8.39, 3.59, 33.53], [-8.83, 5.69, 33.53], [-6.17, 4.01, 31.27], [-8.39, 3.59, 31.32], [-8.39, 3.6, 29.1], [-6.16, 4.01, 29.06], [-6.16, 3.95, 26.87], [-8.35, 3.57, 26.89], [-7.49, 10.31, 37.85], [-7.05, 8.21, 38.08], [-5.27, 10.73, 35.71], [-7.5, 10.31, 35.78], [-7.5, 10.31, 33.53], [-7.94, 1.49, 33.53], [-5.28, 10.73, 31.26], [-7.49, 10.31, 31.31], [-7.53, 10.31, 29.07], [-5.27, 10.74, 29.06], [-5.26, 10.73, 26.93], [-7.51, 10.33, 26.77], [-9.28, 7.79, 37.85], [-8.83, 5.69, 38.08], [-7.05, 8.21, 35.71], [-9.28, 7.79, 35.78], [-9.28, 7.79, 33.53], [-9.73, 9.89, 33.53], [-7.06, 8.21, 31.25], [-9.28, 7.79, 31.32], [-9.24, 7.8, 29.07], [-7.05, 8.21, 29.01], [-7.01, 8.25, 26.85], [-9.29, 7.78, 26.81]], "largest_force_eV_per_A": 0.079}, "notes_on_the_results": {"known_limit": "Against measurements of liquid metals on crystals with a gap, this method's works of separation did worse than predicting no change. They are those of ideal, clean faces, and can be many times the measured ones, above all on diamond, SiC and nitrides. Our DFT code often warns that a k-mesh, which is shifted off Γ, lacks the crystal's symmetry. For 107 bulk crystals with that warning, the HSE06 gaps were within 0.1 eV of VASP's. Its effect on the slabs is untested. "}, "run_times": ["structure search with the learned potential PET-MAD and D3 (276 atoms): 490 s on 16 vCPUs (AMD EPYC).", "r²SCAN+rVV10 potentials and edges of a bulk crystal in our DFT code (2 atoms): 12 s on 16 vCPUs (AMD EPYC).", "HSE06 band edges of a bulk crystal in our DFT code (2 atoms): 4 s on 16 vCPUs (AMD EPYC).", "r²SCAN+rVV10 relaxation of a slab in our DFT code, 3 runs (120 to 276 atoms): 46 to 1,416 s each on 16 vCPUs (AMD EPYC).", "r²SCAN+rVV10 single point of a slab in our DFT code (276 atoms): 372 s on 60 vCPUs (AMD EPYC).", "r²SCAN+rVV10 single point of a slab in our DFT code, 2 runs (120 to 156 atoms): 121 to 122 s each on 16 vCPUs (AMD EPYC)."]}